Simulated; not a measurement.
{"series": "Ordered monolayers: R–SH → RS* + ½ H₂; bare CoSi₂(111), ending in a Si–Co–Si trilayer; 4.10 molecules per nm²", "what_changes": "the tail", "about": "These values are gathered from the members' own records, and the series may have further members that aren't given here. A pair of members is compared in the methods that have both. The methods disagree on it if two put it in opposite orders, each by more than any stated margin, and it's otherwise too close to tell if one is within that margin. Signs are counted likewise. A percentage is null where the mean size is within the margin. Agreement between methods doesn't show that they're right.", "quantities": [{"quantity": "the energy of the equation, per molecule, in eV", "methods_and_checks": ["Plane-wave PAW DFT in VASP 6.6.1, at 0 K with no vibrations. rev-vdW-DF2 relaxed the structures, and r²SCAN+rVV10, optB88-vdW and BEEF-vdW are single points on those. These calculations missed our marks against measured monolayers, as their changes of work function are off by 69 to 87%, mostly too negative, and their energies are unchecked. A second, harder search of 55 random layers found a packing over 0.1 eV lower for 3 of them, by up to 0.3 eV (16%). It moved their changes of work function, which depend strongly on the packing, by about 0.14 eV (12%) on average, and by up to 1.6 eV."], "members": [{"member": "R = butyl", "rev-vdW-DF2": -1.57, "r²SCAN+rVV10": -1.73, "optB88-vdW": -1.59, "BEEF-vdW": -1.22}, {"member": "R = phenyl", "rev-vdW-DF2": -1.49, "r²SCAN+rVV10": -1.64, "optB88-vdW": -1.53, "BEEF-vdW": -1.09}, {"member": "R = octyl", "rev-vdW-DF2": -1.9, "r²SCAN+rVV10": -2.04, "optB88-vdW": -2.06, "BEEF-vdW": -1.53}, {"member": "R = dodecyl", "rev-vdW-DF2": -2.28, "r²SCAN+rVV10": -2.47, "optB88-vdW": -2.58, "BEEF-vdW": -1.69}, {"member": "R = octadecyl", "rev-vdW-DF2": -2.82, "r²SCAN+rVV10": -2.97, "optB88-vdW": -3.33, "BEEF-vdW": -2.27}], "agreement": {"margin": 0.1, "all methods": {"on_each_member's_sign": {"agree": 5, "disagree": 0}, "on_each_pair's_order": {"agree": 9, "disagree": 0, "too_close_to_tell": 1}}, "r²SCAN+rVV10 against rev-vdW-DF2": {"on_each_member's_sign": {"agree": 5, "disagree": 0}, "on_each_pair's_order": {"agree": 9, "disagree": 0, "too_close_to_tell": 1}, "mean_difference": -0.158, "mean_absolute_difference_as_percent_of_the_mean_size": 7.9, "mean_absolute_difference_in_changes_between_members_as_percent_of_their_mean_size": 3.3}, "optB88-vdW against rev-vdW-DF2": {"on_each_member's_sign": {"agree": 5, "disagree": 0}, "on_each_pair's_order": {"agree": 9, "disagree": 0, "too_close_to_tell": 1}, "mean_difference": -0.206, "mean_absolute_difference_as_percent_of_the_mean_size": 10.2, "mean_absolute_difference_in_changes_between_members_as_percent_of_their_mean_size": 36.8}, "BEEF-vdW against rev-vdW-DF2": {"on_each_member's_sign": {"agree": 5, "disagree": 0}, "on_each_pair's_order": {"agree": 9, "disagree": 0, "too_close_to_tell": 1}, "mean_difference": 0.452, "mean_absolute_difference_as_percent_of_the_mean_size": 22.5, "mean_absolute_difference_in_changes_between_members_as_percent_of_their_mean_size": 19.6}}}, {"quantity": "the change of work function, in eV", "methods_and_checks": ["Plane-wave PAW DFT in VASP 6.6.1, at 0 K with no vibrations. rev-vdW-DF2 relaxed the structures, and r²SCAN+rVV10, optB88-vdW and BEEF-vdW are single points on those. These calculations missed our marks against measured monolayers, as their changes of work function are off by 69 to 87%, mostly too negative, and their energies are unchecked. A second, harder search of 55 random layers found a packing over 0.1 eV lower for 3 of them, by up to 0.3 eV (16%). It moved their changes of work function, which depend strongly on the packing, by about 0.14 eV (12%) on average, and by up to 1.6 eV."], "members": [{"member": "R = butyl", "rev-vdW-DF2": -1.82, "r²SCAN+rVV10": -1.95, "optB88-vdW": -1.8, "BEEF-vdW": -1.77}, {"member": "R = phenyl", "rev-vdW-DF2": -1.75, "r²SCAN+rVV10": -1.91, "optB88-vdW": -1.72, "BEEF-vdW": -1.71}, {"member": "R = octyl", "rev-vdW-DF2": -1.78, "r²SCAN+rVV10": -1.92, "optB88-vdW": -1.75, "BEEF-vdW": -1.74}, {"member": "R = dodecyl", "rev-vdW-DF2": -1.67, "r²SCAN+rVV10": -1.8, "optB88-vdW": -1.64, "BEEF-vdW": -1.62}, {"member": "R = octadecyl", "rev-vdW-DF2": -1.83, "r²SCAN+rVV10": -1.97, "optB88-vdW": -1.8, "BEEF-vdW": -1.78}], "agreement": {"margin": 0.3, "all methods": {"on_each_member's_sign": {"agree": 5, "disagree": 0}, "on_each_pair's_order": {"agree": 0, "disagree": 0, "too_close_to_tell": 10}}, "r²SCAN+rVV10 against rev-vdW-DF2": {"on_each_member's_sign": {"agree": 5, "disagree": 0}, "on_each_pair's_order": {"agree": 0, "disagree": 0, "too_close_to_tell": 10}, "mean_difference": -0.14, "mean_absolute_difference_as_percent_of_the_mean_size": 7.9, "mean_absolute_difference_in_changes_between_members_as_percent_of_their_mean_size": null}, "optB88-vdW against rev-vdW-DF2": {"on_each_member's_sign": {"agree": 5, "disagree": 0}, "on_each_pair's_order": {"agree": 0, "disagree": 0, "too_close_to_tell": 10}, "mean_difference": 0.028, "mean_absolute_difference_as_percent_of_the_mean_size": 1.6, "mean_absolute_difference_in_changes_between_members_as_percent_of_their_mean_size": null}, "BEEF-vdW against rev-vdW-DF2": {"on_each_member's_sign": {"agree": 5, "disagree": 0}, "on_each_pair's_order": {"agree": 0, "disagree": 0, "too_close_to_tell": 10}, "mean_difference": 0.046, "mean_absolute_difference_as_percent_of_the_mean_size": 2.6, "mean_absolute_difference_in_changes_between_members_as_percent_of_their_mean_size": null}}}]}